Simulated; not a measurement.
{"formula": "Ca4Au5Si3", "space_group": "Cm", "property": "Bader charges", "method": {"name": "r²SCAN, with Bader's analysis of the density", "program": "our DFT code", "known_error": "In our tests on over 100 crystals, our DFT code's and VASP's mean charges of an element differed by 0.01 e in the median, and by about 0.3 e at most, in perchlorates, where our DFT code's match a calculation with all the electrons."}, "notes": ["Sites are numbered by element in the order of the structure's list, and are given only where an element's atoms differ by 0.05 e or more.", "A Bader charge is not an oxidation state: in a salt it's usually smaller, and in an alloy it also counts how the atoms share the space.", "Our own script averages the atoms' charges, and gives any maximum of the density on a bond between two like atoms of a non-metal or metalloid to those atoms.", "Electrons between the atoms, as in an electride, count as an atom's unless the density has a maximum there.", "The values leave out spin–orbit coupling."], "values": {"mean_charges_e": {"Ca": 1.42, "Au": -1.09, "Si": -0.09}, "charges_of_unlike_sites_e": {"Au1": -1.18, "Au2": -1.19, "Au3": -0.98, "Au4": -1.13, "Au5": -0.96, "Si1": -0.03, "Si2": -0.04, "Si3": -0.2}, "mean_basin_volumes_Å3": {"Ca": 13.3, "Au": 27.2, "Si": 19.4}}, "structure": {"cell": {"a": 10.54, "b": 4.446, "c": 10.587, "beta": 93.96}, "sites": [["Ca", "2a", 0, 0, 0], ["Ca", "2a", 0.1914, 0, 0.2878], ["Ca", "2a", 0.4895, 0, 0.4986], ["Ca", "2a", 0.6945, 0, 0.7936], ["Au", "2a", 0.1887, 0, 0.5834], ["Au", "2a", 0.4075, 0, 0.7981], ["Au", "2a", 0.4815, 0, 0.1914], ["Au", "2a", 0.7178, 0, 0.075], ["Au", "2a", 0.8924, 0, 0.3181], ["Si", "2a", 0.2965, 0, 0.0045], ["Si", "2a", 0.7911, 0, 0.5259], ["Si", "2a", 0.9725, 0, 0.6949]], "relaxed_in": "r²SCAN", "starting_structure": "a guess, made by putting other elements into another crystal's structure, and relaxing or resizing it with learned potentials"}, "ground_state": {"method": "r²SCAN", "program": "our DFT code", "energy_above_hull_meV_per_atom": 0, "magnetic_order": "none"}, "run_times": {"this_property": ["Our DFT code, r²SCAN single point with Bader charges (12 atoms, 384 k-points): 24 s on 16 vCPUs (AMD EPYC)."]}}